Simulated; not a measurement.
{"formula": "Ca4Ag5Sn3", "space_group": "Cm", "property": "plasma frequency and Fermi velocity", "method": {"name": "r²SCAN", "program": "The DFT code and BoltzTraP2 26.3.1", "known_error": "In our tests on 28 metals, its plasma frequencies missed the measured ones by 13% in the median and were mostly too high, most of all in the magnets Fe and FeSn, at 1.7 and 2.6 times the measured."}, "notes": ["BoltzTraP2 interpolated the bands from 551 irreducible k-points. The sums over the Fermi surface are at 300 K, without spin–orbit coupling. The plasma frequency is Drude's, unscreened. All electrons are taken to have one mean free path λ, which isn't calculated. Correlations that make electrons heavier are left out."], "structure": {"cell": {"a": 11.184, "b": 4.783, "c": 10.976, "beta": 95.72}, "sites": [["Ca", "2a", 0, 0, 0], ["Ca", "2a", 0.209, 0, 0.2796], ["Ca", "2a", 0.5028, 0, 0.4843], ["Ca", "2a", 0.7082, 0, 0.7845], ["Ag", "2a", 0.2068, 0, 0.576], ["Ag", "2a", 0.4164, 0, 0.7884], ["Ag", "2a", 0.4976, 0, 0.1889], ["Ag", "2a", 0.7127, 0, 0.0814], ["Ag", "2a", 0.9183, 0, 0.2789], ["Sn", "2a", 0.2941, 0, 0.9964], ["Sn", "2a", 0.7982, 0, 0.4926], ["Sn", "2a", 0.9976, 0, 0.6961]], "relaxed_in": "r²SCAN", "starting_structure": "a guess, made by putting other elements into a known structure and scaling its cell"}, "values": {"plasma_frequency_eV": 2.54, "rms_fermi_velocity_1e5_m_per_s": 4.3, "resistivity_times_mean_free_path_1e-16_ohm_m2": 39.8, "lowest_plasma_frequency_eV": 1.54, "highest_plasma_frequency_eV": 3.36, "resistivity_times_mean_free_path_along_best_axis_1e-16_ohm_m2": 23.6, "resistivity_times_mean_free_path_along_worst_axis_1e-16_ohm_m2": 97.9}, "ground_state": {"method": "r²SCAN", "program": "dft", "energy_above_hull_meV_per_atom": 14, "magnetic_order": "none"}, "notes_on_the_results": {"notes": ["The plasma frequency is 3.36 eV along b, 2.37 at 10° from [10−1] and 1.54 at 11° from [101], with a root mean square of 2.54. On their own k-mesh, these sums have 0.32 states per eV and atom at the Fermi level.", "The resistivity times λ is 23.6 × 10⁻¹⁶ Ω m² along b, 43.7 at 17° from [10−1] and 97.9 at 18° from [101], with a harmonic mean of 39.8."]}, "run_times": {"this_property": ["r²SCAN single point with band energies, 5 runs (12 atoms, 160 k-points): from 18 s (bands at 86 k-points) to 62 s (bands at 320 k-points) on 16 vCPUs (AMD EPYC), summing to 3.8 min.", "BoltzTraP2, band interpolation and Boltzmann transport, 3 runs (12 atoms, 5 bands): from 2 s (86 irreducible k-points) to 4 s (551 irreducible k-points) on 4 vCPUs (AMD EPYC), summing to 9 s.", "Together these used 61 vCPU-minutes."]}}